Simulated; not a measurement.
{"subject": "Diffusion of the Si vacancy along the coincidence interface of tetragonal MoSi2(110) with N-terminated TiN(111)", "series": ["Vacancies, alone or with a guest, diffusing along the coincidence interface of tetragonal MoSi2(110) with N-terminated TiN(111), in which the moving element changes", "Diffusion of the Si vacancy along interfaces of MoSi2 (C11b), in which the liner or cap changes"], "method": "Plane-wave PAW r²SCAN, at a cutoff of 510 eV, with no spin–orbit coupling, zero-point energy, tunnelling or entropy. The periodic cell has 141 sites and one defect, 9.0 Å from its images. Its size is fixed, as are the atoms at its second interface, 14.2 Å away through the MoSi2 and 9.4 Å on the other side. The perfect crystal's cell has 81 sites, and meshes that are about as dense. The perfect crystal's lowest form was also relaxed in r²SCAN in a cell of 432 sites. That changes its lowest energy by -0.51 eV in r²SCAN, -0.42 eV in PBEsol and -0.42 eV in RPBE, and the segregation energies count from there. The perfect crystal's barriers are still the smaller cell's. A learned potential proposed the defect's forms and the hops between them, some of several atoms at once, from 4.5 Å into the MoSi2, where heights are negative, to 1.0 Å beyond the interface. An optimiser of ours then relaxed on r²SCAN's forces the forms that might be lowest, and the forms and saddles of the lowest routes, aiming at 0.03 eV/Å, on 6 k-points and with a Gaussian smearing of 0.25 eV. Those runs had no spin. Hops in which atoms pass from site to site in a ring round the cell, or that take an antisite about half its width from the rest of the defect, were left out. Each relaxed hop was traced from end to end, in steps that move no atom by more than about 1 Å, so a short one may have no points but its ends and its top. No frequencies were calculated. Each energy is a single point on 35 k-points, with a search for lower electronic states, extrapolated from a smearing of 0.15 eV. There the program solves a few k-points and interpolates to the rest, and the search's trials take a coarser mesh. The other methods are such single points on r²SCAN's deciding structures, on 35 k-points, scaled to their own volume of MoSi2: PBEsol (480 eV, lengths × 0.9978) and RPBE (480 eV, lengths × 1.0101). Lengths, charges and moments are r²SCAN's. A route is a chain of hops that carries the defect on without end, at least partly along the named direction, and its migration barrier is its highest point over that defect's lowest form. Either element could hop into the vacancy, making antisites near it (up to three in the search's starts), so the defect is any such group that lacks one Si atom, and it travels whole. Routes that need a second vacancy are left out. The clean interface has the crystal's composition, and a strongly bound defect may mean that a real one doesn't. Each migration barrier counts from the lowest state in its own cell, so where the interface binds the mover it can have a higher one than the crystal and still carry more.", "known_errors": "In random cases without a gap, a second search, twice as hard and on another potential, changed the easiest direction's value by 0.03 eV on average (2% of the mean value), and by over 0.1 eV in 4 of 32, and the other direction's by 0.02 eV on average (1% of the mean value), and by over 0.1 eV in 3 of 32. In tests, mostly of metals' grain boundaries, a new search in a cell of about twice the area changed the easiest direction's value by 0.15 eV on average (8% of the mean value), and by over 0.1 eV in 7 of 12, and the other direction's by 0.13 eV on average (6% of the mean value), and by over 0.1 eV in 3 of 11. One ordered boundary or interface at 0 K isn't a real one, which is more disordered and has many routes. In MoSi2 and WSi2 a defect's energy can converge slowly with the cell's size. So a weak binding's sign may differ at a lower coverage. ", "lab_check": "This sort missed its lab check, of activation energies along wires' interfaces. Differences between liners or caps were off by 0.39 eV, or 128% of their measured size. Real liners and caps are often amorphous, and ours are crystals.", "clean_interface": {"method": "r²SCAN", "surface_cells_of_wire_and_partner": [4, 9], "angle_between_their_shortest_lattice_vectors_deg": 0.1, "wire_strain_percent": 0, "partner_principal_strains_percent": [0.9, 0.6], "wire_thickness_A": 14.2, "partner_thickness_A": 9.4, "wire_atoms_in_a_full_layer": 12, "wire_atoms_added_at_the_interface": 6, "wires_outer_layers": [{"atoms": 6, "spacing_from_the_partners_first_layer_A": 0.97}, {"atoms": 12, "spacing_from_the_partners_first_layer_A": 3.25}], "pairs_across_the_interface": {"Mo-N": {"shortest_A": 2.11, "within_2.7_A": {"pairs_per_nm2": 8.5, "mean_A": 2.15}}, "Mo-Ti": {"shortest_A": 2.66, "within_3.77_A": {"pairs_per_nm2": 8.5, "mean_A": 2.81}}, "Si-N": {"shortest_A": 1.81, "within_2.18_A": {"pairs_per_nm2": 16.9, "mean_A": 1.86}}, "Si-Ti": {"shortest_A": 2.41, "within_3.25_A": {"pairs_per_nm2": 14.1, "mean_A": 2.8}}}, "work_of_separation_J_m2": 3.15, "parted_face": "The faces keep the interface's own arrangement or number of atoms, so they aren't both perfect.", "work_of_adhesion_against_a_perfect_face_J_m2": 2.27, "work_of_parting_one_layer_within_the_wire_J_m2": 4.23, "found_by": "learned potentials' searches over translations and the number of the wire's formula units, with the lowest forms relaxed in r²SCAN. The orientation and termination were chosen, and the interface was kept sharp."}, "in_the_perfect_crystal": [{"defect": "the Si vacancy", "searched": {"PET-MAD": {"starts": 283, "forms": 243, "paths": 24}, "r²SCAN": {"forms": 8, "paths": 1}}, "forms": [{"form": "A", "emptiest_Si_site_before_it_was_emptied": {"neighbours_A": {"Si": [2.58, 2.63, 2.63, 2.63, 2.63, 3.2, 3.2, 3.2, 3.2], "Mo": [2.6, 2.6, 2.6, 2.6, 2.62]}, "next_atom_beyond_those_A": 4.11, "Voronoi_volume_A3": 13.4}, "nearest_atom_to_that_site_now_A": 2.46, "over_the_lowest_form_eV": {"r²SCAN": 0.0}}, {"form": "B", "antisites": ["Mo on Si, 2.6 Å from the empty site"], "element_of_the_empty_site": "Mo", "emptiest_Mo_site_before_it_was_emptied": {"neighbours_A": {"Si": [2.6, 2.6, 2.6, 2.6, 2.6, 2.6, 2.6, 2.6, 2.62, 2.62], "Mo": [3.2, 3.2, 3.2, 3.2]}, "next_atom_beyond_those_A": 4.14, "Voronoi_volume_A3": 13.3}, "nearest_atom_to_that_site_now_A": 2.0, "over_the_lowest_form_eV": {"r²SCAN": 3.05}}, {"form": "C", "antisites": ["Si on Mo, 2.6 Å from the empty site"], "atoms_between_sites": ["Mo"], "element_of_the_empty_site": "Si", "emptiest_Si_site_before_it_was_emptied": {"neighbours_A": {"Si": [2.58, 2.63, 2.63, 2.63, 2.63, 3.2, 3.2, 3.2, 3.2], "Mo": [2.6, 2.6, 2.6, 2.6, 2.62]}, "next_atom_beyond_those_A": 4.11, "Voronoi_volume_A3": 13.4}, "nearest_atom_to_that_site_now_A": 1.92, "host_atoms_well_off_their_sites": 1, "over_the_lowest_form_eV": {"r²SCAN": 3.39}}, {"form": "D", "antisites": ["Si on Mo, 2.6 Å from the empty site"], "atoms_between_sites": ["Mo"], "element_of_the_empty_site": "Si", "emptiest_Si_site_before_it_was_emptied": {"neighbours_A": {"Si": [2.58, 2.63, 2.63, 2.63, 2.63, 3.2, 3.2, 3.2, 3.2], "Mo": [2.6, 2.6, 2.6, 2.6, 2.62]}, "next_atom_beyond_those_A": 4.11, "Voronoi_volume_A3": 13.4}, "nearest_atom_to_that_site_now_A": 1.8, "host_atoms_well_off_their_sites": 1, "over_the_lowest_form_eV": {"r²SCAN": 4.11}}, {"form": "E", "antisites": ["Si on Mo, 2.6 Å from the empty site"], "atoms_between_sites": ["Mo"], "element_of_the_empty_site": "Si", "emptiest_Si_site_before_it_was_emptied": {"neighbours_A": {"Si": [2.58, 2.63, 2.63, 2.63, 2.63, 3.2, 3.2, 3.2, 3.2], "Mo": [2.6, 2.6, 2.6, 2.6, 2.62]}, "next_atom_beyond_those_A": 4.11, "Voronoi_volume_A3": 13.4}, "nearest_atom_to_that_site_now_A": 1.94, "over_the_lowest_form_eV": {"r²SCAN": 4.12}}, {"form": "F", "antisites": ["Si on Mo, 2.6 Å from the empty site"], "atoms_between_sites": ["Mo"], "element_of_the_empty_site": "Si", "emptiest_Si_site_before_it_was_emptied": {"neighbours_A": {"Si": [2.58, 2.63, 2.63, 2.63, 2.63, 3.2, 3.2, 3.2, 3.2], "Mo": [2.6, 2.6, 2.6, 2.6, 2.62]}, "next_atom_beyond_those_A": 4.11, "Voronoi_volume_A3": 13.4}, "nearest_atom_to_that_site_now_A": 2.16, "over_the_lowest_form_eV": {"r²SCAN": 4.24}}, {"form": "G", "antisites": ["Mo on Si, 3.2 Å from the empty site", "Si on Mo, 2.6 Å from the empty site"], "element_of_the_empty_site": "Si", "emptiest_Si_site_before_it_was_emptied": {"neighbours_A": {"Si": [2.58, 2.63, 2.63, 2.63, 2.63, 3.2, 3.2, 3.2, 3.2], "Mo": [2.6, 2.6, 2.6, 2.6, 2.62]}, "next_atom_beyond_those_A": 4.11, "Voronoi_volume_A3": 13.4}, "nearest_atom_to_that_site_now_A": 2.49, "over_the_lowest_form_eV": {"r²SCAN": 4.43}}], "main_hops": [{"hop": 1, "between_forms": ["A", "A"], "atoms_that_move_A": [["Si", 2.36]], "Si_at_the_top": {"neighbours_A": {"Mo": [2.36, 2.36], "Si": [2.53, 2.53, 2.66, 2.66]}, "next_atom_beyond_those_A": 3.14, "Voronoi_volume_A3": 16.4, "Bader_charge_e": 0.08}, "top_over_its_two_ends_eV": {"r²SCAN": [0.58, 0.58]}, "top_over_the_lowest_form_eV": {"r²SCAN": 0.58}}], "lowest_route_in_any_direction": {"hops_in_a_repeat": 2, "repeat_A": 3.2, "highest_hop": 1, "migration_barrier_eV": {"r²SCAN": 0.58, "PBEsol": 0.59, "RPBE": 0.53}}}], "at_the_interface": [{"defect": "the Si vacancy", "searched": {"PET-MAD": {"starts": 798, "forms": 271, "paths": 349}, "r²SCAN": {"forms": 13, "paths": 12, "further_tops_looked_at": 4}}, "forms": [{"form": "A", "emptiest_Si_site_before_it_was_emptied": {"height_A": 0.32, "neighbours_A": {"N": [1.83, 1.83, 1.84]}, "next_atom_beyond_those_A": 2.43, "Voronoi_volume_A3": 11.6}, "nearest_atom_to_that_site_now_A": 1.87, "over_the_lowest_form_eV": {"r²SCAN": 0.0}}, {"form": "B", "emptiest_Si_site_before_it_was_emptied": {"height_A": 0.32, "neighbours_A": {"N": [1.81, 1.86, 1.87]}, "next_atom_beyond_those_A": 2.48, "Voronoi_volume_A3": 11.9}, "nearest_atom_to_that_site_now_A": 1.84, "over_the_lowest_form_eV": {"r²SCAN": 0.24}}, {"form": "C", "emptiest_Si_site_before_it_was_emptied": {"height_A": -1.97, "neighbours_A": {"Si": [2.5, 2.59, 2.59, 2.63], "Mo": [2.57, 2.62, 2.67, 2.67]}, "next_atom_beyond_those_A": 3.21, "Voronoi_volume_A3": 16.6}, "nearest_atom_to_that_site_now_A": 2.51, "over_the_lowest_form_eV": {"r²SCAN": 0.42}}, {"form": "D", "emptiest_Si_site_before_it_was_emptied": {"height_A": -1.97, "neighbours_A": {"Si": [2.5, 2.59, 2.59, 2.63], "Mo": [2.57, 2.62, 2.67, 2.67]}, "next_atom_beyond_those_A": 3.21, "Voronoi_volume_A3": 16.6}, "nearest_atom_to_that_site_now_A": 2.5, "over_the_lowest_form_eV": {"r²SCAN": 0.45}}, {"form": "E", "atoms_between_sites": ["Mo", "Si"], "element_of_the_empty_site": "Mo", "emptiest_Mo_site_before_it_was_emptied": {"height_A": 0.2, "neighbours_A": {"N": [2.11, 2.13, 2.22]}, "next_atom_beyond_those_A": 2.47, "Voronoi_volume_A3": 13.2}, "nearest_atom_to_that_site_now_A": 2.1, "over_the_lowest_form_eV": {"r²SCAN": 0.46}}, {"form": "F", "atoms_between_sites": ["Mo"], "element_of_the_empty_site": "Mo", "emptiest_Mo_site_before_it_was_emptied": {"height_A": 0.2, "neighbours_A": {"N": [2.11, 2.13, 2.22]}, "next_atom_beyond_those_A": 2.47, "Voronoi_volume_A3": 13.2}, "nearest_atom_to_that_site_now_A": 1.68, "host_atoms_well_off_their_sites": 1, "over_the_lowest_form_eV": {"r²SCAN": 0.49}}, {"form": "G", "emptiest_Si_site_before_it_was_emptied": {"height_A": 0.27, "neighbours_A": {"N": [1.84, 1.94, 1.94], "Ti": [2.41], "Mo": [2.42]}, "next_atom_beyond_those_A": 3.36, "Voronoi_volume_A3": 13.2}, "nearest_atom_to_that_site_now_A": 1.96, "over_the_lowest_form_eV": {"r²SCAN": 0.57}}, {"form": "H", "emptiest_Si_site_before_it_was_emptied": {"height_A": -2.0, "neighbours_A": {"Si": [2.54, 2.59, 2.61, 2.64], "Mo": [2.57, 2.61, 2.61, 2.62]}, "next_atom_beyond_those_A": 3.19, "Voronoi_volume_A3": 15.6}, "nearest_atom_to_that_site_now_A": 2.49, "over_the_lowest_form_eV": {"r²SCAN": 0.78}}, {"form": "I", "emptiest_Si_site_before_it_was_emptied": {"height_A": -2.07, "neighbours_A": {"Mo": [2.55, 2.55, 2.57, 2.58], "Si": [2.55, 2.64, 2.64, 2.64, 2.94, 2.94, 2.98, 3.14, 3.14]}, "next_atom_beyond_those_A": 3.57, "Voronoi_volume_A3": 13.9}, "nearest_atom_to_that_site_now_A": 2.4, "over_the_lowest_form_eV": {"r²SCAN": 1.03}}], "main_hops": [{"hop": 1, "between_forms": ["C", "H"], "atoms_that_move_A": [["Si", 2.66]], "Si_at_the_top": {"height_A": -2.1, "neighbours_A": {"Mo": [2.47, 2.47, 2.65], "Si": [2.5, 2.71, 2.75, 2.91]}, "next_atom_beyond_those_A": 3.2, "Voronoi_volume_A3": 19.6, "Bader_charge_e": 0.01}, "top_over_its_two_ends_eV": {"r²SCAN": [0.57, 0.21]}, "top_over_the_lowest_form_eV": {"r²SCAN": 0.99}}, {"hop": 2, "between_forms": ["I", "I"], "atoms_that_move_A": [["Si", 0.98]], "Si_at_the_top": {"height_A": 0.21, "neighbours_A": {"N": [1.79, 1.88]}, "next_atom_beyond_those_A": 2.25, "Voronoi_volume_A3": 13.8, "Bader_charge_e": 1.69}, "top_over_its_two_ends_eV": {"r²SCAN": [0.05, 0.05]}, "top_over_the_lowest_form_eV": {"r²SCAN": 1.08}}, {"hop": 3, "between_forms": ["I", "H"], "atoms_that_move_A": [["Si", 2.47]], "Si_at_the_top": {"height_A": -2.24, "neighbours_A": {"Si": [2.38, 2.58, 2.91, 3.01, 3.01, 3.07], "Mo": [2.39, 2.43, 2.72]}, "next_atom_beyond_those_A": 3.42, "Voronoi_volume_A3": 17.3, "Bader_charge_e": 0.03}, "top_over_its_two_ends_eV": {"r²SCAN": [0.11, 0.36]}, "top_over_the_lowest_form_eV": {"r²SCAN": 1.14}}], "lowest_route_along_[-111]": {"hops_in_a_repeat": 5, "repeat_A": {"[-111]": 4.54, "the normal to [-111]": 7.84}, "highest_hop": 3, "migration_barrier_eV": {"r²SCAN": 1.14, "PBEsol": 0.92, "RPBE": 1.06}}, "lowest_route_along_the_normal_to_[-111]": {"hops_in_a_repeat": 5, "repeat_A": {"[-111]": 4.54, "the normal to [-111]": 7.84}, "highest_hop": 3, "migration_barrier_eV": {"r²SCAN": 1.14, "PBEsol": 0.92, "RPBE": 1.06}}}], "result": {"in the perfect crystal": {"migration_barrier_eV": {"r²SCAN": 0.58, "PBEsol": 0.59, "RPBE": 0.53}}, "along [-111]": {"migration_barrier_eV": {"r²SCAN": 1.14, "PBEsol": 0.92, "RPBE": 1.06}}, "along the normal to [-111]": {"migration_barrier_eV": {"r²SCAN": 1.14, "PBEsol": 0.92, "RPBE": 1.06}}, "segregation_energy_eV_negative_if_bound": {"r²SCAN": -1.19, "PBEsol": -0.88, "RPBE": -1.12}, "easiest_top_over_the_lowest_state_in_the_perfect_crystal_eV": {"r²SCAN": -0.05, "PBEsol": 0.04, "RPBE": -0.05}, "easiest_direction_less_the_perfect_crystal_eV": {"r²SCAN": 0.56, "PBEsol": 0.34, "RPBE": 0.53}, "agreement": "The methods agree on the sign. In r²SCAN, PBEsol and RPBE the migration barrier is higher along the interface. They span 0.22 eV, or 39% of the largest.", "with_the_segregation_energy_counted": {"about": "That difference plus the segregation energy is the change in the activation energy of the flux that this defect carries, while it's dilute and in equilibrium with the perfect crystal. A strongly bound one soon fills its sites, and then gains less. Another defect may carry more.", "easiest_direction_less_the_perfect_crystal_eV": {"r²SCAN": -0.63, "PBEsol": -0.54, "RPBE": -0.58}, "agreement": "The methods agree on the sign. In r²SCAN, PBEsol and RPBE that flux has a lower activation energy along the interface. They span 0.09 eV, or 14% of the largest."}, "log10_rates": {"about": "The common logarithm of (kT/h) exp(−E/kT), per second, with that migration barrier as E. The prefactor is assumed, and entropies and correlation are left out, so it may be off by a few powers of ten. It's for a defect that is already there.", "at_100_C": {"easiest direction": {"r²SCAN": -2.5, "PBEsol": 0.5, "RPBE": -1.4, "spread": 3.0}, "perfect crystal": {"r²SCAN": 5.1, "PBEsol": 4.9, "RPBE": 5.7, "spread": 0.8}}, "at_400_C": {"easiest direction": {"r²SCAN": 4.6, "PBEsol": 6.3, "RPBE": 5.2, "spread": 1.7}, "perfect crystal": {"r²SCAN": 8.8, "PBEsol": 8.7, "RPBE": 9.2, "spread": 0.5}}}}, "structures": {"of": "the Si vacancy, at the interface, relaxed in r²SCAN", "cell_A": [[9.0347, 0.0, 0.0], [4.4959, 7.8367, 0.0], [1.022, 0.5919, 23.6454]], "interface_at_z_A": 11.82, "symbols": "Mo Mo Mo Mo Ti Ti Ti Ti Ti Ti Ti Ti Ti N N N N N N N N N Si Si Si Si Si Si Si Si Mo Mo Mo Mo Mo Mo Mo Mo Mo Mo Mo Mo Mo Mo Mo Mo Mo Mo Mo Mo N N N N N N N N N Ti Ti Ti Ti Ti Ti Ti Ti Ti N N N N N N N N N Ti Ti Ti Ti Ti Ti Ti Ti Ti N N N N N N N N N Mo Mo Si Si Si Si Si Si Si Si Si Si Si Si Si Si Si Si Si Si Si Si Si Si Si Si Si Si Si Si Si Si Si Si Si Si Si Si Si Si Si Si Si Si Si", "lowest_form_A": [[4.51, 1.83, 22.25], [9.05, 1.76, 21.85], [6.72, 5.64, 22.26], [11.35, 5.63, 22.25], [7.48, 6.09, 19.26], [4.51, 0.9, 19.25], [5.97, 3.5, 19.18], [10.53, 6.09, 19.25], [7.52, 0.87, 19.2], [9.01, 3.48, 19.15], [4.49, 6.07, 19.18], [1.48, 0.88, 19.15], [2.99, 3.49, 19.2], [9.01, 5.1, 20.23], [10.59, 7.89, 20.31], [7.52, 2.63, 20.37], [12.02, 5.24, 20.22], [13.54, 7.84, 20.37], [10.52, 2.62, 20.31], [6.03, 5.24, 20.21], [7.39, 7.9, 20.23], [4.51, 2.61, 20.22], [6.8, 3.04, 22.03], [4.54, 4.38, 22.4], [11.23, 3.02, 22.0], [9.05, 4.55, 21.96], [8.98, 6.95, 22.47], [6.93, 8.21, 21.96], [13.53, 7.01, 22.03], [11.17, 8.22, 22.04], [9.14, 7.04, 0.82], [4.59, 7.04, 0.75], [6.87, 3.1, 0.75], [2.33, 3.1, 0.82], [10.24, 5.07, 3.05], [5.72, 5.07, 3.05], [8.0, 1.15, 3.03], [3.48, 1.15, 3.05], [2.33, 3.1, 5.32], [6.85, 3.1, 5.31], [4.58, 7.03, 5.31], [9.1, 7.03, 5.3], [3.45, 1.14, 7.56], [8.0, 1.15, 7.61], [5.69, 5.05, 7.56], [10.22, 5.06, 7.56], [9.12, 7.04, 9.68], [4.58, 6.93, 9.83], [6.77, 3.15, 9.83], [2.3, 3.08, 9.85], [4.67, 2.7, 13.14], [5.84, 5.14, 12.99], [7.63, 7.8, 13.05], [7.39, 2.72, 13.13], [9.04, 5.36, 13.05], [10.4, 7.78, 13.21], [10.65, 2.69, 12.98], [12.18, 5.33, 13.14], [13.55, 7.68, 13.13], [3.08, 1.82, 14.08], [4.48, 4.35, 14.4], [6.11, 7.02, 14.29], [6.03, 1.68, 14.25], [7.61, 4.43, 14.3], [9.01, 6.97, 14.53], [9.01, 1.74, 14.14], [10.62, 4.39, 14.08], [11.97, 7.02, 14.25], [4.51, 0.92, 15.53], [6.03, 3.51, 15.54], [7.5, 6.1, 15.56], [7.53, 0.88, 15.49], [9.04, 3.5, 15.46], [10.56, 6.08, 15.53], [1.52, 0.88, 15.46], [3.0, 3.49, 15.47], [4.53, 6.11, 15.54], [7.52, 7.84, 16.74], [4.51, 2.6, 16.73], [6.06, 5.26, 16.72], [10.54, 7.86, 16.79], [7.51, 2.6, 16.71], [9.02, 5.24, 16.74], [13.51, 7.84, 16.71], [10.55, 2.63, 16.62], [12.02, 5.24, 16.73], [9.02, 6.98, 17.98], [6.03, 1.75, 17.95], [7.52, 4.35, 17.93], [12.04, 6.98, 17.95], [9.02, 1.74, 17.92], [10.53, 4.34, 17.93], [6.0, 6.98, 17.93], [2.99, 1.76, 17.93], [4.5, 4.36, 17.96], [9.01, 3.4, 12.02], [1.41, 0.91, 12.02], [6.9, 0.52, 0.73], [4.61, 1.8, 0.78], [2.35, 0.53, 0.78], [9.09, 1.79, 0.66], [9.14, 4.4, 0.78], [6.83, 5.71, 0.87], [4.62, 4.43, 0.83], [11.37, 5.73, 0.78], [12.51, 6.39, 3.03], [10.24, 7.68, 3.06], [8.0, 6.39, 3.06], [5.7, 7.68, 3.04], [10.25, 2.46, 3.05], [7.98, 3.74, 3.04], [5.75, 2.46, 3.03], [3.44, 3.75, 3.05], [4.59, 4.41, 5.32], [11.35, 5.71, 5.31], [9.12, 4.41, 5.32], [6.83, 5.71, 5.31], [2.35, 0.5, 5.32], [9.1, 1.79, 5.33], [6.88, 0.51, 5.31], [4.59, 1.79, 5.31], [5.72, 2.46, 7.6], [3.41, 3.73, 7.6], [10.24, 2.45, 7.67], [7.96, 3.75, 7.61], [7.96, 6.36, 7.54], [5.69, 7.67, 7.61], [12.49, 6.36, 7.6], [10.24, 7.68, 7.56], [6.82, 0.47, 9.86], [4.55, 1.77, 9.84], [2.44, 0.41, 9.85], [8.93, 1.69, 10.09], [9.08, 4.53, 9.85], [6.84, 5.72, 9.79], [4.54, 4.38, 9.76], [11.31, 5.7, 9.85], [4.46, 6.1, 12.19], [9.12, 7.04, 12.11], [5.98, 3.46, 12.19]], "top_of_the_easiest_route_A": [[4.51, 1.83, 22.25], [9.05, 1.76, 21.85], [6.72, 5.64, 22.26], [11.35, 5.63, 22.25], [7.48, 6.09, 19.26], [4.51, 0.9, 19.25], [5.97, 3.5, 19.18], [10.53, 6.09, 19.25], [7.52, 0.87, 19.2], [9.01, 3.48, 19.15], [4.49, 6.07, 19.18], [1.48, 0.88, 19.15], [2.99, 3.49, 19.2], [9.01, 5.1, 20.23], [10.59, 7.89, 20.31], [7.52, 2.63, 20.37], [12.02, 5.24, 20.22], [13.54, 7.84, 20.37], [10.52, 2.62, 20.31], [6.03, 5.24, 20.21], [7.39, 7.9, 20.23], [4.51, 2.61, 20.22], [6.8, 3.04, 22.03], [4.54, 4.38, 22.4], [11.23, 3.02, 22.0], [9.05, 4.55, 21.96], [8.98, 6.95, 22.47], [6.93, 8.21, 21.96], [13.53, 7.01, 22.03], [11.17, 8.22, 22.04], [9.15, 7.05, 0.82], [4.6, 7.05, 0.74], [6.88, 3.11, 0.74], [2.35, 3.11, 0.82], [10.26, 5.09, 3.04], [5.75, 5.08, 3.04], [8.02, 1.16, 3.02], [3.5, 1.16, 3.04], [2.37, 3.12, 5.28], [6.89, 3.12, 5.29], [4.62, 7.04, 5.29], [9.14, 7.05, 5.29], [3.52, 1.16, 7.54], [8.05, 1.18, 7.55], [5.74, 5.08, 7.55], [10.26, 5.08, 7.52], [9.18, 7.1, 9.68], [4.69, 7.1, 9.82], [6.92, 3.16, 9.82], [2.36, 3.01, 9.84], [4.52, 2.82, 12.97], [5.85, 5.16, 13.0], [7.61, 7.88, 13.03], [7.35, 2.72, 13.11], [9.02, 5.18, 13.17], [10.36, 7.83, 13.17], [10.72, 2.73, 13.09], [12.19, 5.15, 12.97], [13.48, 7.65, 13.1], [3.04, 1.71, 14.35], [4.5, 4.36, 14.45], [6.08, 7.02, 14.25], [5.99, 1.69, 14.28], [7.53, 4.4, 14.33], [8.97, 6.82, 14.38], [9.0, 1.74, 14.08], [10.51, 4.4, 14.33], [11.92, 7.02, 14.23], [4.5, 0.88, 15.53], [6.0, 3.48, 15.53], [7.48, 6.1, 15.56], [7.51, 0.87, 15.43], [9.01, 3.46, 15.48], [10.52, 6.09, 15.52], [1.48, 0.88, 15.46], [3.0, 3.49, 15.53], [4.49, 6.1, 15.51], [7.52, 7.82, 16.73], [4.5, 2.64, 16.76], [6.02, 5.24, 16.72], [10.48, 7.83, 16.73], [7.48, 2.59, 16.69], [9.02, 5.25, 16.75], [13.5, 7.84, 16.66], [10.54, 2.6, 16.68], [12.01, 5.22, 16.74], [9.01, 6.96, 17.99], [6.03, 1.73, 17.95], [7.51, 4.34, 17.93], [12.02, 6.99, 17.94], [9.01, 1.73, 17.93], [10.52, 4.34, 17.94], [5.98, 6.99, 17.92], [2.98, 1.74, 17.93], [4.49, 4.36, 17.97], [9.0, 3.47, 12.05], [1.37, 0.91, 12.01], [6.92, 0.53, 0.72], [4.63, 1.81, 0.78], [2.36, 0.54, 0.77], [9.11, 1.8, 0.66], [9.15, 4.41, 0.78], [6.85, 5.72, 0.87], [4.64, 4.44, 0.83], [11.38, 5.74, 0.78], [12.54, 6.4, 3.02], [10.26, 7.7, 3.05], [8.03, 6.4, 3.06], [5.72, 7.69, 3.04], [10.28, 2.47, 3.04], [8.0, 3.76, 3.04], [5.78, 2.48, 3.02], [3.47, 3.76, 3.04], [4.63, 4.44, 5.32], [11.39, 5.73, 5.3], [9.16, 4.44, 5.33], [6.86, 5.73, 5.32], [2.39, 0.52, 5.3], [9.14, 1.81, 5.3], [6.92, 0.53, 5.3], [4.63, 1.81, 5.3], [5.79, 2.5, 7.6], [3.46, 3.71, 7.54], [10.27, 2.47, 7.6], [8.02, 3.8, 7.6], [8.02, 6.39, 7.54], [5.75, 7.7, 7.59], [12.52, 6.43, 7.62], [10.31, 7.7, 7.56], [6.89, 0.53, 9.81], [4.57, -0.23, 11.99], [2.5, 0.43, 9.82], [9.06, 1.84, 9.94], [9.19, 4.6, 9.82], [6.88, 5.71, 9.79], [4.67, 1.92, 9.8], [12.99, 4.83, 9.58], [4.5, 6.13, 12.13], [3.04, 3.52, 12.12], [6.05, 3.51, 12.11]]}, "run_times": ["search for forms and paths on the learned potential PET-MAD (140 atoms): 3,385 s on 16 vCPUs (AMD EPYC).", "r²SCAN relaxations of forms, paths and saddles in the DFT code, 34 runs (80 to 140 atoms): 196 to 3,578 s each on 8 vCPUs (AMD EPYC, Intel Xeon).", "search for forms and paths on the learned potential PET-MAD, 18 runs (80 to 140 atoms): 3 to 1,324 s each on 8 vCPUs (AMD EPYC, Intel Xeon).", "r²SCAN single point, with a search for lower electronic states, in the DFT code, 12 runs (140 atoms): 542 to 1,456 s each on 16 vCPUs (AMD EPYC, Intel Xeon, Intel Xeon 6975P-C, Intel Xeon Platinum 8488C).", "PBEsol stresses of the perfect crystal, for its lattice, in the DFT code (3 atoms): 20 s on 16 vCPUs (AMD EPYC).", "PBEsol single point, with a search for lower electronic states, in the DFT code, 3 runs (140 atoms): 332 to 441 s each on 16 vCPUs (Intel Xeon, Intel Xeon 6975P-C).", "RPBE stresses of the perfect crystal, for its lattice, in the DFT code (3 atoms): 19 s on 16 vCPUs (AMD EPYC).", "RPBE single point, with a search for lower electronic states, in the DFT code, 3 runs (140 atoms): 264 to 1,114 s each on 16 vCPUs (AMD EPYC, Intel Xeon).", "r²SCAN single point, with a search for lower electronic states, in the DFT code (141 atoms): 39 s on one H200.", "PBEsol single point, with a search for lower electronic states, in the DFT code (141 atoms): 22 s on one H200.", "RPBE single point, with a search for lower electronic states, in the DFT code (141 atoms): 22 s on one H200.", "r²SCAN single point, with a search for lower electronic states, in the DFT code, 11 runs (80 to 81 atoms): 231 to 552 s each on 8 vCPUs (AMD EPYC, Intel Xeon).", "PBEsol single point, with a search for lower electronic states, in the DFT code, 5 runs (80 to 81 atoms): 68 to 224 s each on 8 vCPUs (AMD EPYC).", "RPBE single point, with a search for lower electronic states, in the DFT code, 5 runs (80 to 81 atoms): 96 to 201 s each on 8 vCPUs (AMD EPYC).", "r²SCAN relaxation (80 atoms): 115 s on 8 vCPUs (Intel Xeon).", "rev-vdW-DF2 stresses of the perfect crystal, for its lattice, in the DFT code (3 atoms): 36 s on 16 vCPUs (Intel Xeon).", "rev-vdW-DF2 single point, with a search for lower electronic states, in the DFT code, 2 runs (80 to 81 atoms): 86 to 112 s each on 8 vCPUs (AMD EPYC).", "r²SCAN relaxation (431 atoms): 16 s on one H100.", "r²SCAN single point, with a search for lower electronic states, in the DFT code, 2 runs (431 to 432 atoms): 56 to 69 s each on one H100.", "PBEsol single point, with a search for lower electronic states, in the DFT code, 2 runs (431 to 432 atoms): 24 to 35 s each on one H100.", "RPBE single point, with a search for lower electronic states, in the DFT code, 2 runs (431 to 432 atoms): 19 to 32 s each on one H100.", "rev-vdW-DF2 single point, with a search for lower electronic states, in the DFT code, 2 runs (431 to 432 atoms): 22 to 34 s each on one H100."]}